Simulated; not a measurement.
{"formula": "Sr2Eu2P2O", "space_group": "I4/mmm", "property": "orbital make-up of the electronic states", "method": {"name": "r²SCAN+rVV10, with Löwdin's projections of the states", "program": "our DFT code", "known_error": "In our tests on 61 crystals, our DFT code and VASP agreed within 0.05 eV on a centre and 1 point on a share nine times in ten, but another choice of orbitals often changes a share by 10 to 60% of itself, and typically moves a centre by 0.1 eV, or by 0.3 for an early metal's d and 0.7 for a metal's p."}, "notes": ["Our DFT code projects the states on free atoms' orbitals, made orthogonal by Löwdin's method, and our own script averages over energy, so counts and shares are approximate.", "A shell's centre is the mean energy of the middle 80% of its filled states, over all its element's atoms, and its marks are the means around their 10% and 90% points. Its count includes its share of the bonds, so a formally empty shell has one too.", "What a shell has below the lowest energy that is counted, as in the 2s bands of N, O and F, is left out, so its count can be short.", "Energies are from the Fermi level, and states are counted down to −12 eV. A shell may have gaps between its marks, so its centre is a mean and needn't be a level. Weight in a distant band can pull a mark far out, and the centre too.", "Densities of states are of both spins, and are converged to about 5%, except beside narrow peaks and in dips. Those at the Fermi level are averaged over about 0.1 eV, so beside a steep edge they take in its tail.", "The rest of the states lies in shells that aren't named, such as most elements' outer s, or in no orbital, as between the atoms. Most metals' empty p shells aren't projected on, so their neighbours' counts and shares take in part of that weight.", "The empty d shell of Sr is projected on for the shares, and not for the counts.", "The d shells of Sr and Eu are wide enough to take in part of the neighbours' states, so their weight in the filled states and at the Fermi level can be too high.", "These states are calculated without spin–orbit coupling, which would split Eu 4f.", "The remaining notes are on the crystal's structure and ground state.", "r²SCAN can make the volume of a compound of divalent Eu 5% too small."], "caution": "The crystal's structure or ground state is in some doubt; see the notes after the results.", "values": {"filled_shells": {"Eu 5d": {"electrons_per_atom": 1.5, "centre_eV": -4.15, "lower_mark_eV": -9.4, "upper_mark_eV": -1.3}, "Eu 4f": {"electrons_per_atom": 6.8, "centre_eV": -0.45, "lower_mark_eV": -0.6, "upper_mark_eV": -0.3}, "P 3p": {"electrons_per_atom": 4.4, "centre_eV": -2.72, "lower_mark_eV": -3.5, "upper_mark_eV": -2.1}, "O 2p": {"electrons_per_atom": 4.9, "centre_eV": -5.18, "lower_mark_eV": -5.9, "upper_mark_eV": -4.1}}, "states_at_the_fermi_level_per_eV_per_atom": 0.084, "mean_states_per_eV_per_atom_in_ranges_from_the_fermi_level": {"−1.5 to 0 eV": 1.33, "−0.3 to 0 eV": 0.66, "0 to 0.3 eV": 0.09, "0 to 1.5 eV": 0.54}, "shares_at_the_fermi_level_percent": {"Eu 4f": 59, "Sr 4d": 18, "Eu 5d": 12, "O 2p": 3, "P 3p": 3, "the rest": 4}, "states_at_the_fermi_level_per_eV_per_atom_of_its_element": {"Sr 4d": 0.053, "Eu 5d": 0.036, "Eu 4f": 0.17, "P 3p": 0.009, "O 2p": 0.02}}, "structure": {"cell": {"a": 4.711, "c": 15.777}, "sites": [["Sr", "4e", 0, 0, 0.1745], ["Eu", "4c", 0, 0.5, 0], ["P", "4e", 0, 0, 0.3682], ["O", "2a", 0, 0, 0]], "relaxed_in": "r²SCAN+rVV10", "starting_structure": "a guess, made by putting other elements into another crystal's structure, and relaxing or resizing it with learned potentials"}, "ground_state": {"method": "r²SCAN+rVV10", "program": "our DFT code", "energy_above_hull_meV_per_atom": 0, "magnetic_order": "ferromagnetic", "kind_of_order_is_decided_in_this_method": false}, "notes_on_the_results": {"notes": ["Within 1.5 eV of the Fermi level the density of states, per eV and atom and averaged over about 0.1 eV, is highest (5.39) at −0.40 eV. It stays above half of that from −0.62 to −0.28 eV. Unaveraged, it is under 0.002, as in a gap or a very light band, from about −1.69 to −0.74 eV.", "The remaining notes are on the crystal's structure and ground state.", "The magnetic order is undecided, since the lowest states are too close to rank with confidence.", "r²SCAN puts europium's filled 4f states too high, which often closes a gap, and then makes its magnetic order unreliable. In that functional the crystal's electrons nearly fill whole bands, so the real one may well be a semiconductor.", "r²SCAN+rVV10 can choose the wrong magnetic order in a metal."]}, "run_times": {"this_property": ["Our DFT code, r²SCAN+rVV10 single point with density of states, 2 runs (7 atoms, 8×8×8 k-mesh, 15×15×15 k-mesh for the density of states, spin-polarised): 59 to 75 s each on 16 vCPUs (Intel Xeon).", "Of these, the runs added for the analysis of the shells (methods run: r²SCAN+rVV10) used 20 vCPU-minutes.", "Of these, the runs added for the analysis of the Fermi level (methods run: r²SCAN+rVV10) used 16 vCPU-minutes.", "A calculation may also rest on runs that weren't added for it."]}}